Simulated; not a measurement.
{"material": "Pm-3m Ni₃Ge(100) on I-42m Cu₂CdGeSe₄(001)", "family": "metals on semiconductors and insulators", "design": {"substrate": "Cu2CdGeSe4", "film": "Ni3Ge", "fit": 1}, "method": "One abrupt interface between two stoichiometric slabs in vacuum, at 0 K, with the film strained to the substrate. Indices are on the axes of each space group's standard setting. Each crystal was relaxed beforehand in r²SCAN+rVV10 in VASP. The learned potential PET-MAD ranked its faces and endings, and with D3 chose the arrangement, and but for magnetic metals and some other magnets set the film's thinning and inner displacements and each slab's far face, which DFT holds as they are. r²SCAN+rVV10 in our DFT code (PAW, 480 eV, dipole correction) relaxed up to 6 Å on each side of the interface, and the same atoms of each slab alone, for up to three pairs of endings. The values are those of the pair with the highest work of separation less the cost of its two cuts, which is the potential's less what the bare slabs gain in DFT. Band edges are those of the unstrained bulk crystals in HSE06, plus any spin–orbit shift from r²SCAN in VASP, lined up by the atoms' potentials in each slab's middle, and followed to the interface along any field there.", "check_against_measurements": {"summary": "The barriers were compared with published measurements on 249 pairs, whatever face was measured and with a pair's two barriers related by its measured gap, and were 0.45 eV off for electrons and 0.53 for holes (root mean square), with the largest misses on wide gaps. Their differences between two substrates under one metal beat predicting none, though for electrons only narrowly without the gaps of over 5 eV, but those between two metals on one substrate didn't: they were 0.44 eV off against 0.38, though 70% of those measured at 0.2 eV or more had the right sign. The works were compared with those of 62 pairs, mostly from liquid drops on ceramics or glass and then raised by 28% (the median by which the solid metals' calculated surface energies exceed their liquids' measured surface tensions), and were 0.76 J/m² too high on average, most of all on nitrides, SiC and diamond, and their differences were worse than predicting none (1.04 against 0.54 J/m²). The dipole is unchecked. Where two metals' barriers were calculated to differ by 0.65 eV or more, the measured difference was typically a third of that, so a ranking of metals is the calculation's, and may not hold in real contacts. The 25 electron barriers that were calculated at 0.6 eV or less, with 1.5 eV or more for holes, were 0.5 eV too low on average. About a fifth of the library was added after this comparison: most of its magnets, ordered alloys and semimetals, every crystal of over 24 atoms, and those with Pr, Nd or a noble gas. Eleven electron barriers with those metals, seven of them Cr's, were then 0.77 eV off, or 0.43 without Cr on BN, which was 2.2 eV too low. Three more were stopped unfinished.", "properties": {"electron barrier": {"bar": "missed, with an error in a change of substrate of 0.63 eV, against a bar of 0.40 and 1.31 for predicting no change", "least_change_taken_as_resolved": "0.65 eV"}, "hole barrier": {"bar": "missed, with an error in a change of substrate of 0.80 eV, against a bar of 0.40 and 1.71 for predicting no change", "least_change_taken_as_resolved": "0.8 eV"}}, "failed": {"a barrier's change between two metals on one substrate": "an error of 0.44 eV, against a bar of 0.40 and 0.38 for predicting no change", "work of separation": "an error in a change of 1.04 J/m², against a bar of 0.45 and 0.54 for predicting no change"}}, "warnings": ["Nothing tests how far the two crystals would react in time, or whether this interface could be grown. Other faces, endings or oxygen contents can give very different values."], "caution": "Some of these results are doubtful; see the notes after them.", "substrate": {"formula": "Cu2CdGeSe4", "space_group": "I-42m", "lattice_lengths_A": [5.754, 5.754, 11.037], "face": "(001)", "cells_in_the_ending": 1, "outer_planes_before_relaxing": "Cu, Se₂ at 1.3 Å, CdGe at 2.8 Å (the cut goes through a plane of Cu₂, and leaves it partly filled, with Cu)", "on_the_relaxed_bare_face": "each element's outermost atom lies at a depth of 0.0 Å for Cu, 0.1 Å for Se, 1.5 Å for Cd and 1.6 Å for Ge", "hse06_gap_eV": 0.83, "r2scan_rvv10_gap_without_spin_orbit_coupling_eV": 0.17, "spin_orbit_coupling_included": true, "bare_ionisation_energy_eV": 5.3, "bare_electron_affinity_eV": 4.48}, "film": {"formula": "Ni3Ge", "space_group": "Pm-3m", "lattice_lengths_A": [3.523, 3.523, 3.523], "face": "(100)", "cells_in_the_ending": 1, "outer_planes_before_relaxing": "Ni₂, NiGe at 1.8 Å", "on_the_relaxed_bare_face": "each element's outermost atom lies at a depth of 0.0 Å for Ni and 1.5 Å for Ge", "note": "The lattice lengths are the unstrained crystal's, and the bare levels the strained film's.", "bare_work_function_eV": 5.0}, "fit": "5 cells of Ni₃Ge(100) on 2 of Cu₂CdGeSe₄(001), with [02-1] along [110], in 66.2 Å² and 144 atoms; the film is strained by +3.3% and +3.3% in the plane and −3.3% along its normal", "values": {"electron_barrier_eV": 0.15, "hole_barrier_eV": 0.68, "work_of_separation_J_per_m2": 2.86, "shortest_distance_across_A": 2.3, "interface_dipole_eV": 0.37}, "standard_errors": {"electron_barrier_eV": 0.2, "hole_barrier_eV": 0.2, "interface_dipole_eV": 0.2}, "definitions": {"electron_barrier_eV": "The substrate's conduction edge less the Fermi level.", "hole_barrier_eV": "The Fermi level less the substrate's valence edge.", "work_of_separation_J_per_m2": "The energy to part the interface into two relaxed slabs, with the film still strained.", "shortest_distance_across_A": "The shortest distance between an atom of the substrate and one of the film.", "interface_dipole_eV": "How far joining raises the film's levels against the substrate's, from where a common vacuum level puts them.", "standard_errors": "Rough allowances for tied endings, a field in a slab, charge in r²SCAN's bands or a semimetal's gap on the k-mesh. They aren't statistical, and leave out the method's own error."}, "search": ["the learned potential PET-MAD, with D3's dispersion, relaxed 32 placings of 2 pairs of endings, and has a work of separation of 2.89 J/m² for this one", "Cu₂CdGeSe₄ ends, before relaxing and in one cell of its face, in Cu, Se₂ at 1.3 Å, CdGe at 2.8 Å (the cut goes through a plane of Cu₂, and leaves it partly filled, with Cu)", "Ni₃Ge ends, before relaxing and in one cell of its face, in Ni₂, NiGe at 1.8 Å"], "other_endings": [], "bonding": "shortest distance across 2.30 Å (Ni–Se, the film's atom first); contacts within 1.17 times their covalent radii and 0.7 Å of both atoms' shortest: Ni–Se 24.2 per nm² at 2.30–2.41 Å, Ni–Cu 12.1 per nm² at 2.41–2.63 Å", "structure": {"cell_A": [[5.754, 5.754, 0.0], [-5.754, 5.754, 0.0], [0.0, 0.0, 48.0]], "symbols": "Cu Se Se Cd Ge Se Se Cu Cu Se Se Cd Ge Se Se Cu Cu Se Se Cd Ge Se Se Cu Cu Se Se Cd Ge Se Se Cu Cu Se Se Cd Ge Se Se Cu Cu Se Se Cd Ge Se Se Cu Cu Se Se Cd Ge Se Se Cu Cu Se Se Cd Ge Se Se Cu Ni Ge Ni Ni Ni Ge Ni Ni Ni Ge Ni Ni Ni Ge Ni Ni Ni Ge Ni Ni Ni Ge Ni Ni Ni Ge Ni Ni Ni Ge Ni Ni Ni Ge Ni Ni Ni Ge Ni Ni Ni Ge Ni Ni Ni Ge Ni Ni Ni Ge Ni Ni Ni Ge Ni Ni Ni Ge Ni Ni Ni Ge Ni Ni Ni Ge Ni Ni Ni Ge Ni Ni Ni Ge Ni Ni Ni Ge Ni Ni", "substrate_atoms": 64, "positions_from_the_learned_potential_A": [[-2.88, 5.77, 7.25], [1.17, 4.33, 7.31], [-1.15, 7.19, 7.31], [2.87, 2.88, 8.76], [-0.0, 11.51, 8.83], [4.41, 4.42, 10.32], [-4.42, 7.08, 10.32], [-0.0, 8.63, 11.57], [2.88, 5.75, 11.57], [-1.55, 7.3, 12.83], [1.55, 4.2, 12.83], [0.0, 0.0, 14.33], [2.88, 2.88, 14.33], [1.55, 1.55, 15.83], [4.2, 4.2, 15.83], [-2.88, 5.75, 17.09], [-0.0, 2.88, 17.09], [1.33, 4.43, 18.35], [-1.33, 7.08, 18.35], [2.88, 2.88, 19.85], [0.0, 0.0, 19.85], [4.43, 4.43, 21.34], [1.33, 1.33, 21.34], [-0.03, 8.58, 22.59], [2.96, 5.85, 22.59], [-1.71, 7.4, 23.82], [1.58, 4.34, 23.85], [-0.46, 10.95, 25.5], [3.03, 3.2, 25.42], [0.71, 3.02, 27.46], [2.83, 7.5, 27.45], [-1.67, 4.27, 27.13], [2.88, 5.77, 7.25], [1.17, 10.08, 7.31], [-1.15, 1.44, 7.31], [2.87, 8.63, 8.76], [-0.0, 5.75, 8.83], [-1.34, 4.42, 10.32], [1.34, 7.08, 10.32], [-0.0, 2.88, 11.57], [-2.88, 5.75, 11.57], [-1.55, 1.55, 12.83], [-4.2, 4.2, 12.83], [0.0, 5.75, 14.33], [2.88, 8.63, 14.33], [1.55, 7.3, 15.83], [-1.55, 4.2, 15.83], [2.88, 5.75, 17.09], [-0.0, 8.63, 17.09], [-4.43, 4.43, 18.35], [-1.33, 1.33, 18.35], [-2.88, 2.88, 19.85], [0.0, 5.75, 19.85], [-1.33, 4.43, 21.34], [1.33, 7.08, 21.34], [0.06, 2.92, 22.62], [-2.95, 5.69, 22.64], [-1.37, 1.49, 23.92], [1.5, 9.87, 23.9], [-0.52, 5.39, 25.02], [-2.42, 3.23, 25.17], [-0.6, 6.64, 27.53], [-4.12, 5.37, 27.48], [3.94, 4.07, 27.35], [0.55, 3.02, 40.75], [-2.91, 7.63, 40.74], [2.27, 3.6, 39.1], [1.12, 1.29, 39.1], [0.55, 3.02, 37.41], [-2.9, 7.63, 37.38], [2.28, 3.6, 35.71], [1.12, 1.3, 35.71], [0.55, 3.02, 34.01], [-2.9, 7.62, 34.01], [2.27, 3.59, 32.3], [1.12, 1.29, 32.3], [0.48, 3.01, 30.64], [-2.91, 7.61, 30.62], [2.29, 3.61, 29.05], [1.12, 1.3, 28.98], [-0.6, 6.47, 40.75], [1.7, 5.32, 40.74], [1.12, 7.05, 39.1], [-0.03, 4.75, 39.1], [-0.6, 6.47, 37.41], [1.7, 5.32, 37.38], [1.12, 7.05, 35.71], [-0.03, 4.75, 35.71], [-0.6, 6.47, 34.01], [1.7, 5.32, 34.01], [1.13, 7.06, 32.31], [-0.02, 4.74, 32.33], [-0.59, 6.43, 30.66], [1.71, 5.33, 30.61], [1.14, 7.06, 28.99], [0.01, 4.76, 28.93], [2.85, 7.62, 40.75], [-0.6, 0.72, 40.74], [-1.18, 2.45, 39.1], [3.42, 5.9, 39.1], [2.85, 7.62, 37.41], [-0.6, 0.72, 37.38], [-1.18, 2.45, 35.71], [3.43, 5.9, 35.71], [2.85, 7.62, 34.01], [-0.6, 0.72, 34.01], [-1.18, 2.44, 32.33], [3.42, 5.91, 32.32], [2.87, 7.65, 30.64], [-0.61, 0.72, 30.59], [-1.17, 2.43, 28.87], [3.44, 5.85, 28.95], [-4.05, 5.32, 40.75], [-1.75, 4.17, 40.74], [-2.33, 5.9, 39.1], [-3.48, 3.6, 39.1], [-4.05, 5.32, 37.41], [-1.75, 4.17, 37.38], [-2.33, 5.9, 35.71], [-3.48, 3.6, 35.71], [-4.05, 5.32, 34.01], [-1.75, 4.17, 34.01], [-2.33, 5.89, 32.32], [-3.48, 3.6, 32.32], [-4.04, 5.3, 30.63], [-1.75, 4.16, 30.59], [-2.32, 5.91, 28.95], [-3.48, 3.59, 28.89], [4.0, 4.17, 40.75], [0.55, 8.78, 40.74], [-0.03, 10.5, 39.1], [-1.18, 8.2, 39.1], [4.0, 4.17, 37.41], [0.55, 8.78, 37.38], [-0.03, 10.5, 35.71], [-1.18, 8.2, 35.71], [4.0, 4.17, 34.01], [0.55, 8.78, 34.01], [-0.02, 10.51, 32.32], [-1.17, 8.2, 32.3], [4.02, 4.2, 30.65], [0.57, 8.8, 30.61], [-0.07, 10.49, 28.93], [-1.19, 8.24, 29.06]], "relaxed_positions_A": [[-2.88, 5.77, 7.25], [1.17, 4.33, 7.31], [-1.15, 7.19, 7.31], [2.87, 2.88, 8.76], [-0.0, 11.51, 8.83], [4.41, 4.42, 10.32], [-4.42, 7.08, 10.32], [0.0, 8.63, 11.57], [2.88, 5.75, 11.57], [-1.55, 7.3, 12.83], [1.55, 4.2, 12.83], [0.0, 0.0, 14.33], [2.88, 2.88, 14.33], [1.55, 1.55, 15.83], [4.2, 4.2, 15.83], [-2.88, 5.75, 17.09], [0.0, 2.88, 17.09], [1.33, 4.43, 18.35], [-1.33, 7.08, 18.35], [2.88, 2.88, 19.85], [0.0, 0.0, 19.85], [4.43, 4.43, 21.34], [1.33, 1.33, 21.34], [-0.01, 8.6, 22.56], [2.95, 5.85, 22.58], [-1.67, 7.41, 23.81], [1.62, 4.31, 23.85], [-0.5, 10.94, 25.46], [3.04, 3.14, 25.47], [0.66, 3.03, 27.5], [2.82, 7.47, 27.48], [-1.68, 4.28, 27.1], [2.88, 5.77, 7.25], [1.17, 10.08, 7.31], [-1.15, 1.44, 7.31], [2.87, 8.63, 8.76], [-0.0, 5.75, 8.83], [-1.34, 4.42, 10.32], [1.34, 7.08, 10.32], [0.0, 2.88, 11.57], [-2.88, 5.75, 11.57], [-1.55, 1.55, 12.83], [-4.2, 4.2, 12.83], [0.0, 5.75, 14.33], [2.88, 8.63, 14.33], [1.55, 7.3, 15.83], [-1.55, 4.2, 15.83], [2.88, 5.75, 17.09], [0.0, 8.63, 17.09], [-4.43, 4.43, 18.35], [-1.33, 1.33, 18.35], [-2.88, 2.88, 19.85], [0.0, 5.75, 19.85], [-1.33, 4.43, 21.34], [1.33, 7.08, 21.34], [0.07, 2.92, 22.63], [-2.94, 5.71, 22.65], [-1.39, 1.51, 23.91], [1.5, 9.89, 23.88], [-0.46, 5.4, 24.99], [-2.45, 3.23, 25.18], [-0.61, 6.63, 27.53], [-4.13, 5.36, 27.5], [3.95, 4.08, 27.36], [0.54, 3.02, 40.77], [-2.91, 7.63, 40.77], [2.27, 3.6, 39.13], [1.12, 1.29, 39.13], [0.54, 3.02, 37.43], [-2.91, 7.63, 37.41], [2.27, 3.6, 35.74], [1.12, 1.3, 35.74], [0.54, 3.02, 34.03], [-2.91, 7.63, 34.03], [2.26, 3.6, 32.32], [1.12, 1.29, 32.31], [0.48, 3.02, 30.66], [-2.91, 7.62, 30.63], [2.29, 3.62, 29.04], [1.11, 1.3, 29.0], [-0.61, 6.47, 40.77], [1.69, 5.32, 40.77], [1.12, 7.05, 39.13], [-0.03, 4.75, 39.13], [-0.61, 6.47, 37.43], [1.69, 5.33, 37.41], [1.12, 7.05, 35.74], [-0.03, 4.75, 35.74], [-0.61, 6.47, 34.03], [1.69, 5.32, 34.03], [1.12, 7.06, 32.33], [-0.03, 4.74, 32.35], [-0.6, 6.43, 30.69], [1.7, 5.33, 30.63], [1.12, 7.05, 29.0], [-0.02, 4.77, 28.94], [2.84, 7.63, 40.77], [-0.61, 0.72, 40.77], [-1.18, 2.45, 39.13], [3.42, 5.9, 39.13], [2.85, 7.62, 37.43], [-0.61, 0.72, 37.41], [-1.18, 2.45, 35.74], [3.42, 5.9, 35.74], [2.84, 7.63, 34.03], [-0.61, 0.72, 34.03], [-1.19, 2.44, 32.35], [3.42, 5.91, 32.34], [2.86, 7.66, 30.65], [-0.62, 0.72, 30.6], [-1.19, 2.45, 28.87], [3.44, 5.84, 28.98], [-4.06, 5.32, 40.77], [-1.76, 4.17, 40.77], [-2.34, 5.9, 39.13], [-3.49, 3.6, 39.13], [-4.06, 5.32, 37.43], [-1.76, 4.17, 37.41], [-2.33, 5.9, 35.74], [-3.49, 3.6, 35.74], [-4.06, 5.32, 34.03], [-1.76, 4.17, 34.03], [-2.34, 5.9, 32.33], [-3.48, 3.6, 32.34], [-4.04, 5.3, 30.65], [-1.76, 4.16, 30.6], [-2.34, 5.91, 28.95], [-3.47, 3.57, 28.88], [4.0, 4.17, 40.77], [0.54, 8.78, 40.77], [-0.03, 10.5, 39.13], [-1.19, 8.2, 39.13], [4.0, 4.17, 37.43], [0.54, 8.78, 37.41], [-0.03, 10.5, 35.74], [-1.18, 8.2, 35.74], [4.0, 4.17, 34.03], [0.54, 8.78, 34.03], [-0.02, 10.51, 32.33], [-1.18, 8.2, 32.33], [4.01, 4.19, 30.67], [0.56, 8.8, 30.62], [-0.06, 10.48, 28.95], [-1.2, 8.24, 29.07]], "largest_force_eV_per_A": 0.013}, "notes_on_the_results": {"known_limit": "Against measurements of liquid metals on crystals with a gap, this method's works of separation did worse than predicting no change. They are those of ideal, clean faces, and can be many times the measured ones, above all on diamond, SiC and nitrides. Our DFT code often warns that a k-mesh, which is shifted off Γ, lacks the crystal's symmetry. For 107 bulk crystals with that warning, the HSE06 gaps were within 0.1 eV of VASP's. Its effect on the slabs is untested. ", "warnings": ["Cu₂CdGeSe₄'s bare levels, and so the dipole, are those of its partly filled plane, and may be far from a real surface's. So may the line-up, where the crystals hardly bond.", "The Fermi level has reached r²SCAN's own conduction band, whose carriers hold it back, so the barriers are less sure. The edges are read just behind the relaxed atoms.", "The joined cell has rearranged, moving an atom of Se in Cu₂CdGeSe₄ by 3.6 Å, and another search could end elsewhere.", "The crystals have begun to react or mix, and the values include that. These atoms have lost at least half of their shortest bonds to their own crystal, and are bonded to the other: 1 Se of Cu₂CdGeSe₄ (from Ge to Ni) and 1 Cu of Cu₂CdGeSe₄ (from Se to Ni)."]}, "run_times": ["structure search with the learned potential PET-MAD and D3 (144 atoms): 267 s on 16 vCPUs (AMD EPYC).", "r²SCAN+rVV10 potentials and edges of a bulk crystal in our DFT code (8 atoms): 15 s on 16 vCPUs (AMD EPYC).", "HSE06 band edges of a bulk crystal in our DFT code (8 atoms): 19 s on 16 vCPUs (AMD EPYC).", "r²SCAN+rVV10 relaxation of a slab in our DFT code, 3 runs (64 to 144 atoms): 87 to 807 s each on 16 vCPUs (Intel Xeon).", "r²SCAN+rVV10 single point of a slab in our DFT code, 3 runs (64 to 144 atoms): 67 to 1,271 s each on 16 vCPUs (Intel Xeon)."]}